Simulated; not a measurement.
{"series": "Selective deposition: MoO₂Cl₂ [dichlorodioxomolybdenum] on a layer of each inhibitor on hydroxylated hexagonal La₂O₃(0001), with 10.0 OH per nm²", "what_changes": "the inhibitor", "about": "These values are gathered from the members' own records, and the series may have further members that aren't given here. A pair of members is compared in the methods that have both. The methods disagree on it if two put it in opposite orders, each by more than any stated margin, and it's otherwise too close to tell if one is within that margin. Signs are counted likewise. A percentage is null where the mean size is within the margin. Agreement between methods doesn't show that they're right.", "quantities": [{"quantity": "the whole precursor's adsorption energy on the full layer, in eV", "methods_and_checks": ["Plane-wave PAW DFT on slabs in the DFT code. Learned potentials proposed the structures, r²SCAN+rVV10 converged them, and any other method is a single point on those. Energies have no zero-point terms. Each member has the fastest of its searched reactions, by transition-state theory at 250 °C and 10 Pa, so the sort can change along the series. A product can fall back until its by-product leaves, or until a further step uses it up, which is assumed to take a second. An H atom that splits off an arriving molecule on a metal is assumed not to return. The layer is one packing in a small periodic cell, on an ideal slab, and a missing molecule repeats in every cell. A real layer has a range of gaps, and boundaries and dirt, and can spread aside to make room. A co-reactant can also change it, as by hydrolysing a silane's remaining ligands. So these numbers don't say whether a real film grows. No barrier in a layer has been checked against a measurement. Forty cases on layers were searched again, from another seed and with twice the effort. In r²SCAN+rVV10, 76 bound states moved by 0.06 eV on average (5% of the binding), and three were lower by 0.2 to 0.9 eV. 126 reactions' tops moved by 0.15 eV (13% of their mean distance from the gas's level): 12 were lower by 0.2 to 1.3 eV, and 14 higher by 0.2 to 1.0. So the fastest rate at 250 °C moved over a hundredfold on 17 of 75 faces. Both searches share their potentials and their rules for sites, and can miss the same path. These are calculated steps on ideal slabs, and no forecast of whether or where a film grows, even where the methods agree. A rule that we built on such steps called 22 of 50 published cases of selective deposition rightly (44%), where always saying “no selectivity” gets 25."], "members": [{"member": "BuSH [butanethiol]", "r²SCAN+rVV10": -0.32, "rev-vdW-DF2": -0.24, "optB88-vdW": -0.38, "HSE06-D3(BJ)": -0.35}, {"member": "aniline", "r²SCAN+rVV10": -0.81, "rev-vdW-DF2": -0.65, "optB88-vdW": -0.89, "HSE06-D3(BJ)": -0.89}], "agreement": {"margin": 0.1, "all methods": {"on_each_member's_sign": {"agree": 2, "disagree": 0}, "on_each_pair's_order": {"agree": 1, "disagree": 0}}, "rev-vdW-DF2 against r²SCAN+rVV10": {"on_each_member's_sign": {"agree": 2, "disagree": 0}, "on_each_pair's_order": {"agree": 1, "disagree": 0}, "mean_difference": 0.12, "mean_absolute_difference_as_percent_of_the_mean_size": 21.2, "mean_absolute_difference_in_changes_between_members_as_percent_of_their_mean_size": 16.3}, "optB88-vdW against r²SCAN+rVV10": {"on_each_member's_sign": {"agree": 2, "disagree": 0}, "on_each_pair's_order": {"agree": 1, "disagree": 0}, "mean_difference": -0.07, "mean_absolute_difference_as_percent_of_the_mean_size": 12.4, "mean_absolute_difference_in_changes_between_members_as_percent_of_their_mean_size": 4.1}, "HSE06-D3(BJ) against r²SCAN+rVV10": {"on_each_member's_sign": {"agree": 2, "disagree": 0}, "on_each_pair's_order": {"agree": 1, "disagree": 0}, "mean_difference": -0.055, "mean_absolute_difference_as_percent_of_the_mean_size": 9.7, "mean_absolute_difference_in_changes_between_members_as_percent_of_their_mean_size": 10.2}}}, {"quantity": "the energy of the fastest reaction's top on the full layer, from the reactants, in eV", "methods_and_checks": ["Plane-wave PAW DFT on slabs in the DFT code. Learned potentials proposed the structures, r²SCAN+rVV10 converged them, and any other method is a single point on those. Energies have no zero-point terms. Each member has the fastest of its searched reactions, by transition-state theory at 250 °C and 10 Pa, so the sort can change along the series. A product can fall back until its by-product leaves, or until a further step uses it up, which is assumed to take a second. An H atom that splits off an arriving molecule on a metal is assumed not to return. The layer is one packing in a small periodic cell, on an ideal slab, and a missing molecule repeats in every cell. A real layer has a range of gaps, and boundaries and dirt, and can spread aside to make room. A co-reactant can also change it, as by hydrolysing a silane's remaining ligands. So these numbers don't say whether a real film grows. No barrier in a layer has been checked against a measurement. Forty cases on layers were searched again, from another seed and with twice the effort. In r²SCAN+rVV10, 76 bound states moved by 0.06 eV on average (5% of the binding), and three were lower by 0.2 to 0.9 eV. 126 reactions' tops moved by 0.15 eV (13% of their mean distance from the gas's level): 12 were lower by 0.2 to 1.3 eV, and 14 higher by 0.2 to 1.0. So the fastest rate at 250 °C moved over a hundredfold on 17 of 75 faces. Both searches share their potentials and their rules for sites, and can miss the same path. These are calculated steps on ideal slabs, and no forecast of whether or where a film grows, even where the methods agree. A rule that we built on such steps called 22 of 50 published cases of selective deposition rightly (44%), where always saying “no selectivity” gets 25."], "members": [{"member": "BuSH [butanethiol]", "note": "[C₄H₉S]* + MoO₂Cl₂ → Cl* + [C₄H₉S]MoO₂Cl, where the inhibitor's group is in square brackets. Its top is a constrained structure, and no saddle. Somewhere on its path other bonds changed too, or an inhibitor was pushed up.", "r²SCAN+rVV10": 0.81, "rev-vdW-DF2": 1.27, "optB88-vdW": 1.08, "HSE06-D3(BJ)": 0.66}, {"member": "aniline", "note": "[C₆H₆N]* + MoO₂Cl₂ → Cl* + [C₆H₆N]MoO₂Cl, where the inhibitor's group is in square brackets. Its top is a constrained structure, and no saddle. Somewhere on its path other bonds changed too, or an inhibitor was pushed up.", "r²SCAN+rVV10": -0.39, "rev-vdW-DF2": -0.14, "optB88-vdW": -0.36, "HSE06-D3(BJ)": -0.57}], "agreement": {"margin": 0.1, "all methods": {"on_each_member's_sign": {"agree": 2, "disagree": 0}, "on_each_pair's_order": {"agree": 1, "disagree": 0}}, "rev-vdW-DF2 against r²SCAN+rVV10": {"on_each_member's_sign": {"agree": 2, "disagree": 0}, "on_each_pair's_order": {"agree": 1, "disagree": 0}, "mean_difference": 0.355, "mean_absolute_difference_as_percent_of_the_mean_size": 59.2, "mean_absolute_difference_in_changes_between_members_as_percent_of_their_mean_size": 17.5}, "optB88-vdW against r²SCAN+rVV10": {"on_each_member's_sign": {"agree": 2, "disagree": 0}, "on_each_pair's_order": {"agree": 1, "disagree": 0}, "mean_difference": 0.15, "mean_absolute_difference_as_percent_of_the_mean_size": 25.0, "mean_absolute_difference_in_changes_between_members_as_percent_of_their_mean_size": 20.0}, "HSE06-D3(BJ) against r²SCAN+rVV10": {"on_each_member's_sign": {"agree": 2, "disagree": 0}, "on_each_pair's_order": {"agree": 1, "disagree": 0}, "mean_difference": -0.165, "mean_absolute_difference_as_percent_of_the_mean_size": 27.5, "mean_absolute_difference_in_changes_between_members_as_percent_of_their_mean_size": 2.5}}}, {"quantity": "the whole precursor's adsorption energy on the layer with one molecule missing, in eV", "methods_and_checks": ["Plane-wave PAW DFT on slabs in the DFT code. Learned potentials proposed the structures, r²SCAN+rVV10 converged them, and any other method is a single point on those. Energies have no zero-point terms. Each member has the fastest of its searched reactions, by transition-state theory at 250 °C and 10 Pa, so the sort can change along the series. A product can fall back until its by-product leaves, or until a further step uses it up, which is assumed to take a second. An H atom that splits off an arriving molecule on a metal is assumed not to return. The layer is one packing in a small periodic cell, on an ideal slab, and a missing molecule repeats in every cell. A real layer has a range of gaps, and boundaries and dirt, and can spread aside to make room. A co-reactant can also change it, as by hydrolysing a silane's remaining ligands. So these numbers don't say whether a real film grows. No barrier in a layer has been checked against a measurement. Forty cases on layers were searched again, from another seed and with twice the effort. In r²SCAN+rVV10, 76 bound states moved by 0.06 eV on average (5% of the binding), and three were lower by 0.2 to 0.9 eV. 126 reactions' tops moved by 0.15 eV (13% of their mean distance from the gas's level): 12 were lower by 0.2 to 1.3 eV, and 14 higher by 0.2 to 1.0. So the fastest rate at 250 °C moved over a hundredfold on 17 of 75 faces. Both searches share their potentials and their rules for sites, and can miss the same path. These are calculated steps on ideal slabs, and no forecast of whether or where a film grows, even where the methods agree. A rule that we built on such steps called 22 of 50 published cases of selective deposition rightly (44%), where always saying “no selectivity” gets 25."], "members": [{"member": "BuSH [butanethiol]", "r²SCAN+rVV10": -0.52, "rev-vdW-DF2": -0.49, "optB88-vdW": -0.71, "HSE06-D3(BJ)": -0.65}, {"member": "aniline", "r²SCAN+rVV10": -1.66, "rev-vdW-DF2": -1.36, "optB88-vdW": -1.64, "HSE06-D3(BJ)": -1.72}], "agreement": {"margin": 0.1, "all methods": {"on_each_member's_sign": {"agree": 2, "disagree": 0}, "on_each_pair's_order": {"agree": 1, "disagree": 0}}, "rev-vdW-DF2 against r²SCAN+rVV10": {"on_each_member's_sign": {"agree": 2, "disagree": 0}, "on_each_pair's_order": {"agree": 1, "disagree": 0}, "mean_difference": 0.165, "mean_absolute_difference_as_percent_of_the_mean_size": 15.1, "mean_absolute_difference_in_changes_between_members_as_percent_of_their_mean_size": 23.7}, "optB88-vdW against r²SCAN+rVV10": {"on_each_member's_sign": {"agree": 2, "disagree": 0}, "on_each_pair's_order": {"agree": 1, "disagree": 0}, "mean_difference": -0.085, "mean_absolute_difference_as_percent_of_the_mean_size": 9.6, "mean_absolute_difference_in_changes_between_members_as_percent_of_their_mean_size": 18.4}, "HSE06-D3(BJ) against r²SCAN+rVV10": {"on_each_member's_sign": {"agree": 2, "disagree": 0}, "on_each_pair's_order": {"agree": 1, "disagree": 0}, "mean_difference": -0.095, "mean_absolute_difference_as_percent_of_the_mean_size": 8.7, "mean_absolute_difference_in_changes_between_members_as_percent_of_their_mean_size": 6.1}}}, {"quantity": "the energy of the fastest reaction's top on the layer with one molecule missing, from the reactants, in eV", "methods_and_checks": ["Plane-wave PAW DFT on slabs in the DFT code. Learned potentials proposed the structures, r²SCAN+rVV10 converged them, and any other method is a single point on those. Energies have no zero-point terms. Each member has the fastest of its searched reactions, by transition-state theory at 250 °C and 10 Pa, so the sort can change along the series. A product can fall back until its by-product leaves, or until a further step uses it up, which is assumed to take a second. An H atom that splits off an arriving molecule on a metal is assumed not to return. The layer is one packing in a small periodic cell, on an ideal slab, and a missing molecule repeats in every cell. A real layer has a range of gaps, and boundaries and dirt, and can spread aside to make room. A co-reactant can also change it, as by hydrolysing a silane's remaining ligands. So these numbers don't say whether a real film grows. No barrier in a layer has been checked against a measurement. Forty cases on layers were searched again, from another seed and with twice the effort. In r²SCAN+rVV10, 76 bound states moved by 0.06 eV on average (5% of the binding), and three were lower by 0.2 to 0.9 eV. 126 reactions' tops moved by 0.15 eV (13% of their mean distance from the gas's level): 12 were lower by 0.2 to 1.3 eV, and 14 higher by 0.2 to 1.0. So the fastest rate at 250 °C moved over a hundredfold on 17 of 75 faces. Both searches share their potentials and their rules for sites, and can miss the same path. These are calculated steps on ideal slabs, and no forecast of whether or where a film grows, even where the methods agree. A rule that we built on such steps called 22 of 50 published cases of selective deposition rightly (44%), where always saying “no selectivity” gets 25."], "members": [{"member": "BuSH [butanethiol]", "note": "[C₄H₉S]* + MoO₂Cl₂ → Cl* + [C₄H₉S]MoO₂Cl, where the inhibitor's group is in square brackets. Its top is a constrained structure, and no saddle. The path was still rising at its top, so the true one may be higher, unless that rise was only the springs' strain. Somewhere on its path other bonds changed too, or an inhibitor was pushed up.", "r²SCAN+rVV10": -0.51, "rev-vdW-DF2": -0.31, "optB88-vdW": -0.6, "HSE06-D3(BJ)": -0.73}, {"member": "aniline", "note": "[C₆H₆N]* + MoO₂Cl₂ → Cl* + [C₆H₆N]MoO₂Cl, where the inhibitor's group is in square brackets. Its top is a constrained structure, and no saddle. Somewhere on its path other bonds changed too, or an inhibitor was pushed up. Its products apart lie higher still.", "r²SCAN+rVV10": -1.37, "rev-vdW-DF2": -1.13, "optB88-vdW": -1.36, "HSE06-D3(BJ)": -1.62}], "agreement": {"margin": 0.1, "all methods": {"on_each_member's_sign": {"agree": 2, "disagree": 0}, "on_each_pair's_order": {"agree": 1, "disagree": 0}}, "rev-vdW-DF2 against r²SCAN+rVV10": {"on_each_member's_sign": {"agree": 2, "disagree": 0}, "on_each_pair's_order": {"agree": 1, "disagree": 0}, "mean_difference": 0.22, "mean_absolute_difference_as_percent_of_the_mean_size": 23.4, "mean_absolute_difference_in_changes_between_members_as_percent_of_their_mean_size": 4.7}, "optB88-vdW against r²SCAN+rVV10": {"on_each_member's_sign": {"agree": 2, "disagree": 0}, "on_each_pair's_order": {"agree": 1, "disagree": 0}, "mean_difference": -0.04, "mean_absolute_difference_as_percent_of_the_mean_size": 5.3, "mean_absolute_difference_in_changes_between_members_as_percent_of_their_mean_size": 11.6}, "HSE06-D3(BJ) against r²SCAN+rVV10": {"on_each_member's_sign": {"agree": 2, "disagree": 0}, "on_each_pair's_order": {"agree": 1, "disagree": 0}, "mean_difference": -0.235, "mean_absolute_difference_as_percent_of_the_mean_size": 25.0, "mean_absolute_difference_in_changes_between_members_as_percent_of_their_mean_size": 3.5}}}]}